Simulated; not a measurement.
{"reaction": "SiH(N(CH3)2)3 + HCl → SiHCl(N(CH3)2)2 + HN(CH3)2", "what": "Protolysis in the gas: the Cl of HCl takes the place of N(CH3)2 on Si, and that leaves with its H.", "about": "One reaction of two uncharged molecules in the gas. The first is a precursor for atomic layer or chemical vapour deposition, a fragment of one or the product of its earlier exchanges, and the other a co-reactant, etchant, by-product or radical that it may meet. Such reactions run where doses overlap, and are only analogues of those on a surface. The reaction was listed by rule, so the same pair may react faster in another way, and its molecules may never have been made. Each is taken as a monomer, though some, such as BH3 and many of Al's, dimerise. Formulas show which atoms are joined, and no multiple bonds.", "method": {"program": "PySCF 2.15.1, in Gaussian basis sets with density fitting. Elements beyond Kr have scalar-relativistic core potentials, and lighter ones no relativity.", "search": "The learned potential OrbMol-v2 searched each molecule's shapes, conformers and spins. It sought the path from random guesses with the bonds half made, and by drawing the free molecules together, and followed each saddle down on both sides. Isomers of one complex are taken to interconvert freely.", "structures": "The lowest few forms of each molecule and the lowest path's saddles were relaxed in ωB97X-D3(BJ), in def2-TZVP with def2-SVP on C and H. So were that path's intermediates, and the reactants' complex and the deepest one where the potential binds them by over 34 kJ/mol, in one whole spin. That functional also gave the harmonic vibrations (by finite differences), the dipoles, the Mayer bond orders and the Hirshfeld charges, whose free atoms are spherical, spin-restricted Hartree–Fock ones.", "energies": "Single points on those structures in def2-TZVPD, with no counterpoise correction. ωB97M-V is the main method, and each molecule has the spin that is lowest in it. Open shells are unrestricted, and so is a singlet saddle, pair's complex or molecule with a partly filled d shell, where ωB97X-D3(BJ) finds that lower. Those states were tested for stability only in that functional, from which the others start. The d⁰ molecules of Cr, Ru and Os were tested too, unless a doubt says otherwise, but are taken as open shells only where all four functionals prefer that by 8 kJ/mol or more, since exact exchange favours it. Other singlet molecules are restricted and untested. r²SCAN has no exact exchange, and usually puts barriers too low. Spin–orbit coupling is left out, but for the levels of free O, OH and halogen atoms, which are from separate first-order PBE0 runs in our DFT code.", "thermal_terms": "Ideal gases at 1 bar, of rigid rotors with unscaled harmonic vibrations, each in one conformer. The entropy of modes under about 100 cm⁻¹ is damped by Grimme's formula. All the methods share these terms.", "rates": "Transition-state theory from the free reactants over each saddle, with Eckart's tunnelling. That is in series with their meeting, as hard spheres 5 Å across, and with the products' parting, by detailed balance with such a meeting (or for a single product, with its falling apart at kT/h). They're forward rates, in the limit of high pressure, with any complex in a steady state. An error of 10 kJ/mol changes one eightfold at 300 °C. The shared entropies' error can be tenfold too, and isn't in the spread."}, "known_errors": ["Against measurements on small molecules, ωB97M-V missed three of our five marks. Its reaction enthalpies are off by 7 kJ/mol on average (8%) in 27 cases with no transition metal, which passed, and by 20 (24%) in 14 with one, which missed. Its 16 rates of abstraction are off threefold on average, which passed. Its 12 other rates are off twentyfold, and their changes between like cases by 106%, which missed. The worst are its only two of transition metals: Ti(NMe2)4 with NH3 is ten million times too slow, for no known reason, and Fe(CO)4 with H2, which changes spin, 20,000 times too fast. Its 20 activation energies are off by 7 kJ/mol (42%), which missed. In that order CCSD(T), which lacks that Ti case, is off by 6%, 16%, elevenfold, eightfold and 21%. Four more cases have no calculated rate. Nearly all the rates are of silanes and germanes, and none is of Mo, W, Ru, Rh or Ir, nor of an exchange between centres, a silylation, an addition to an oxo or a transfer of O.", "In 47 random cases with a rate, most of them small, a separate search from other random starts gave one over ten times higher in 1 (2%), by 300,000 times, and over ten times lower in 2.", "DFT refines only the potential's lowest saddle for a stage, unless that fails. "], "molecules": {"SiH(N(CH3)2)3": {"spin": "singlet", "reacting_bonds": ["Si–N 1.72 Å, order 1.14"], "charges_e": ["Si +0.41"], "dipole_D": 1.03, "symmetry_number": 3}, "HCl": {"spin": "singlet", "reacting_bonds": ["H–Cl 1.28 Å, order 0.99"], "dipole_D": 1.26, "symmetry_number": 1}, "SiHCl(N(CH3)2)2": {"spin": "singlet", "reacting_bonds": ["Si–Cl 2.08 Å, order 1.10"], "charges_e": ["Si +0.40"], "dipole_D": 2.28, "symmetry_number": 1}, "HN(CH3)2": {"spin": "singlet", "reacting_bonds": ["H–N 1.01 Å, order 0.98"], "dipole_D": 1.07, "symmetry_number": 1}}, "reaction_enthalpy_at_298_K_kJ_mol": {"ωB97M-V": -40.4, "PW6B95-D3(BJ)": -46.2, "PBE0-D3(BJ)": -44.9, "r²SCAN-D4": -44.7, "range": "5.8 kJ/mol, 13% of their mean size", "signs": "agree"}, "of_which_zero_point_kJ_mol": 13.7, "reaction_entropy_at_298_K_J_mol_K": 37.8, "ωB97M-V_reaction_free_energy_at_1_bar_kJ_mol": {"100 °C": -54.8, "200 °C": -58.7, "300 °C": -62.4, "400 °C": -66.1}, "paths": [{"whole_spin": "singlet", "tries": 280, "path": "The lowest found. A lower one may exist.", "stages": [{"saddle_between": "the reactants' complex and the products' complex, by descents on the potential, whose saddle is like this one", "imaginary_mode_cm-1": "97i", "enthalpy_over_the_free_reactants_at_298_K_kJ_mol": {"ωB97M-V": 1.3, "PW6B95-D3(BJ)": -2.3, "PBE0-D3(BJ)": -2.1, "r²SCAN-D4": -1.8, "range": "3.6 kJ/mol, of values near zero", "signs": "too near zero to tell"}, "of_which_zero_point_kJ_mol": 24.2, "entropy_at_298_K_J_mol_K": -167.4, "parting": ["Si–N 2.08 Å, order 0.58", "H–Cl 2.22 Å, order 0.08"], "forming": ["Si–Cl 2.31 Å, order 0.83", "H–N 1.02 Å, order 0.91"], "charge_on_the_first_reactants_atoms_e": 0.17, "structure_Å": "C 0.00 0.00 0.00; H 0.85 -0.27 0.66; H -0.40 -0.93 -0.43; H -0.79 0.44 0.65; N 0.41 0.91 -1.05; C 1.04 2.10 -0.53; H 1.82 1.84 0.20; H 1.53 2.66 -1.34; H 0.33 2.78 -0.01; Si 0.18 0.52 -2.74; H 0.18 -0.94 -2.46; N 1.57 1.12 -3.57; C 1.60 1.46 -4.97; H 0.63 1.85 -5.31; H 1.84 0.60 -5.62; H 2.36 2.25 -5.16; C 2.86 0.64 -3.09; H 2.79 0.36 -2.03; H 3.63 1.43 -3.18; H 3.22 -0.24 -3.65; N -1.02 2.19 -3.02; C -2.21 2.09 -2.16; H -2.68 1.11 -2.31; H -1.89 2.17 -1.11; H -2.93 2.88 -2.39; C -0.42 3.54 -2.98; H -1.09 4.26 -3.48; H 0.55 3.52 -3.47; H -0.29 3.86 -1.94; Cl -1.19 -0.15 -4.48; H -1.33 2.01 -3.97"}], "lowest_complexes_found": [{"what": "the reactants' complex", "enthalpy_over_the_free_reactants_at_298_K_kJ_mol": {"ωB97M-V": -38.0, "PW6B95-D3(BJ)": -36.0, "PBE0-D3(BJ)": -46.6, "r²SCAN-D4": -49.0, "range": "13.0 kJ/mol, 31% of their mean size", "signs": "agree"}, "entropy_at_298_K_J_mol_K": -142.1, "parting": ["Si–N 1.82 Å, order 0.86", "H–Cl 1.71 Å, order 0.52"], "forming": ["Si–Cl 3.97 Å, order 0.04", "H–N 1.14 Å, order 0.60"], "charge_on_the_first_reactants_atoms_e": 0.43}]}], "rates": {"°C": [100, 200, 300, 400], "log10_rate_constant_cm3_per_molecule_and_s": {"ωB97M-V": [-15.3, -15.0, -14.8, -14.6], "PW6B95-D3(BJ)": [-14.8, -14.6, -14.5, -14.4], "PBE0-D3(BJ)": [-14.8, -14.6, -14.5, -14.4], "r²SCAN-D4": [-14.8, -14.7, -14.5, -14.4], "range": [0.5, 0.4, 0.3, 0.2]}, "ωB97M-V_log10_chance_per_collision": [-5.9, -5.7, -5.5, -5.4], "ωB97M-V_limited_at_300_°C_by": "a saddle", "ωB97M-V_tunnelling_factor_at_the_highest_saddle": [1.0, 1.0, 1.0, 1.0]}, "doubts": ["Some of these results are doubtful; see the notes after them."], "notes_on_the_results": {"doubts": ["Its highest saddle lies below the free reactants in electronic energy, where transition-state theory overstates the rate. No barrier was sought on the way into the complex before it."]}, "run_times": ["search over shapes, conformers and spins, with the learned potential OrbMol-v2 (29 atoms): 83 s on 16 vCPUs (AMD EPYC).", "ωB97X-D3(BJ) relaxations and vibrations, and single points in four functionals, in PySCF (29 atoms): 1,733 s on 16 vCPUs (AMD EPYC).", "search over shapes, conformers and spins, with the learned potential OrbMol-v2, 3 runs (2 to 21 atoms): 10 to 71 s each on 4 vCPUs (AMD EPYC).", "ωB97X-D3(BJ) relaxations and vibrations, and single points in four functionals, in PySCF, 2 runs (2 to 10 atoms): 8 to 95 s each on 4 vCPUs (AMD EPYC).", "ωB97X-D3(BJ) relaxations and vibrations, and single points in four functionals, in PySCF (21 atoms): 2,112 s on 8 vCPUs (AMD EPYC).", "search for a reaction's path, with the learned potential OrbMol-v2, 2 runs (31 atoms): 2,615 to 3,048 s each on 16 vCPUs (AMD EPYC).", "ωB97X-D3(BJ) saddle search and vibrations, and single points in four functionals, in PySCF (31 atoms): 2,249 s on 16 vCPUs (AMD EPYC).", "ωB97X-D3(BJ) relaxation of a complex, its vibrations, and single points in four functionals, in PySCF (31 atoms): 3,065 s on 16 vCPUs (AMD EPYC)."]}